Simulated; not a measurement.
{"series": "Thermal ALD from Ru(dmpd)2 and HCOOH", "what_changes": "the film or its face", "about": "These values are gathered from the members' own records, and the series may have further members that aren't given here. A pair of members is compared in the methods that have both. The methods disagree on it if two put it in opposite orders, each by more than any stated margin, and it's otherwise too close to tell if one is within that margin. Signs are counted likewise. A percentage is null where the mean size is within the margin. Agreement between methods doesn't show that they're right.", "quantities": [{"quantity": "the lowest temperature at which the film grows, limited or not, in K", "methods_and_checks": ["Our own mean-field simulations of thermal ALD on one face of the film, every 25 °C from 50 to 650 °C, with rate constants from plane-wave DFT: rev-vdW-DF2's structures and vibrations, and each functional's single points. Doses are 10 Pa of the precursor for 2 s and 100 Pa of each co-reactant for 10 s. optB88-vdW is close kin to rev-vdW-DF2, and RPBE has no dispersion, which can give a molecule a false barrier to landing. The model has only the film's own surface and buries free carbon only where a quantity says so, so it can miss the decomposition that ends a real window. It assumes that by-products never return, so that an uphill cycle can run, that a dose of Si or B limits itself, and that just one layer of a compound film can react in a cycle, and mixes freely. It also assumes that H and a co-reactant's own species don't crowd the precursor's, though in DFT's layers they do. Many windows rest on that, so a note gives rev-vdW-DF2's value with shared crowding where it differs. Each cycle has its own list of steps, whose choice can change a carbon-bearing precursor's growth hundreds of times, and decide whether there is any. A full layer can jam, since a step's products need their whole size in it, which can give a false lack of growth. Growth can be very sensitive to those sizes: making one residue 7% smaller cut one cycle's a hundredfold, and giving fragments that differ only in H their own sizes, in place of one, moved some onsets by over 200 K, in several functionals alike. Growth counts as the film's where it's near its composition, the precursor doesn't go on depositing with its residues, and no one foreign solid stays favoured, with over one atom a nm² of its foreign elements on the face, through all the doses (in unlimited growth, the precursor's) of the last cycle, or of most of the last ones where they swing. One usually is after some dose, so a real film may be impure. Growth doesn't count as self-limited where a longer dose of the precursor, or of a co-reactant with Al or Zn, was found to raise the deposit steeply, to several layers. All four functionals put every checked deposition from a halide, a carbonyl or RuO4 too far uphill, by about half of its enthalpy's mean size, so a lack of growth, or etching, may be false even where they agree. This model missed our pass mark against published processes (70% of each outcome right, and temperatures within 50 K, better than guessing their median and 75% in order). So did an earlier version, whose cases guided its changes. It ran at its own doses, on flat faces, and is fitted to no case, but wasn't built blind to any. Growth counted, self-limited or not, at any temperature that the paper tried, unless one foreign solid stayed favoured. The figures are rev-vdW-DF2's. Its new cases are too few for a pass. Of 6 processes that grew the metal, it grew it in 3, but all of those are just old cases with one more dose. In 6 that grew an oxide or a nitride, it grew no metal, but nothing else either. For 7 precursors, its temperatures of decomposition were a mean 219 K from the published ones (42% of the absolute temperature; +162 K with its sign), or 120 K (23%; +40 K) if their carbon can become graphite, against 85 K for guessing their median. Many of the published ones are only upper bounds, and one is disputed. On the old cases, which are no test of the changes, it grew the metal in 19 of the 24 that did (RPBE in 4, and rev-vdW-DF2 in 2 if every adsorbate crowds every other), and wrongly in 3 of the 11 that didn't. It was off by 78 K (16%; +58 K) in 18 lowest reported temperatures of growth, against 47 K for guessing, and by 267 K (50%; +255 K) in 8 of decomposition, or 126 K (24%; +37 K) with graphite, against 86 K. Temperatures outside 50 to 650 °C count as those ends, and without graphite 9 of the 15 precursors didn't decompose below 650 °C. Most of the processes that grew the metal burn the ligands of Ru, Rh or Ir, and none confirms the model's growth from a chloride, or of a silicide or an aluminide. The model also missed our pass mark on published processes for Co, Cu, Ni, Pt, W and four nitrides, with no silicide or aluminide among them. They were listed beforehand, but the model was then changed after runs on closely related cycles, and a few weren't calculated. In rev-vdW-DF2 it grew the metal in 13 of 15 that did (7 if every adsorbate crowds every other, and 4 in RPBE), though two of those were only a Cu precursor's own decomposition. The count stayed at 13 until more of nitrogen's steps were added, which made it 14, but that came after these results had been seen, so the gain is no test. It grew the metal in just 2 of 12 more that had been set aside as poorer tests. It grew a conducting nitride in 2 of 10 that did, and only from 450 °C. Of 28 that gave an oxide, another nitride or nothing, it wrongly grew the conductor in 11 (4 with that crowding), and nothing in 14. With O₂ or O₃ as the only co-reactant, all 12 processes of Co, Cu, Ni and W really gave oxides, but it gave the metal in 7. It was off by a mean 122 K (23% of the absolute temperature; +89 K with its sign) in 11 lowest reported temperatures of growth, most of all on the nitrides, against 79 K for guessing their median. In 11 temperatures of decomposition, many only bounds and none on Cu or Ni, it was off by 264 K (51%; +264 K), or 135 K (26%; +84 K) with graphite, against 66 K. Those figures count as 650 °C the 2 that didn't grow below that, and the 7 that didn't decompose (1 with graphite)."], "members": [{"member": "Ru(0001)", "note": "None up to 923 K in RPBE. With shared crowding, none. The cycles already deposit from 548 K in rev-vdW-DF2 (solid C), 573 K in r²SCAN+rVV10 (solid C) and 548 K in optB88-vdW (solid C), and only the favouring of that solid keeps this from counting. How much of it would form wasn't calculated. At 400 °C rev-vdW-DF2 favours solid C after Ru(dmpd)2, by 1.02 eV an atom. The model keeps such atoms on top, for another dose to remove, so a real film may be less pure, or that solid. The precursor's carbon has no sink in the model's main runs, so any that stays shuts the face, and limits the growth by assumption. A lack of deposition by the precursor alone, or a window's upper end, is therefore no sign that it's stable. In the other limit, if its carbon can also become graphite with no barrier, which may be too easy, the precursor alone first goes on depositing at 200 °C in rev-vdW-DF2. Only bare C atoms and chains become graphite, so any other fragments can jam the face, and delay that by over 100 K.", "rev-vdW-DF2": 648.0, "r²SCAN+rVV10": 673.0, "optB88-vdW": 623.0}, {"member": "Ru(10-11)", "note": "None up to 923 K in RPBE. With shared crowding, none. The cycles already deposit from 523 K in rev-vdW-DF2 (solid C), 548 K in r²SCAN+rVV10 (solid C) and 523 K in optB88-vdW (solid C), and only the favouring of that solid keeps this from counting. How much of it would form wasn't calculated. At 375 °C rev-vdW-DF2 favours solid C after Ru(dmpd)2, by 0.66 eV an atom. The model keeps such atoms on top, for another dose to remove, so a real film may be less pure, or that solid. The precursor's carbon has no sink in the model's main runs, so any that stays shuts the face, and limits the growth by assumption. A lack of deposition by the precursor alone, or a window's upper end, is therefore no sign that it's stable. In the other limit, if its carbon can also become graphite with no barrier, which may be too easy, the precursor alone first goes on depositing at 125 °C in rev-vdW-DF2. Only bare C atoms and chains become graphite, so any other fragments can jam the face, and delay that by over 100 K.", "rev-vdW-DF2": 598.0, "r²SCAN+rVV10": 648.0, "optB88-vdW": 573.0}, {"member": "Ru(10-15)", "note": "With shared crowding, 648 K. At 325 °C rev-vdW-DF2 favours solid C after Ru(dmpd)2, by 0.57 eV an atom. The model keeps such atoms on top, for another dose to remove, so a real film may be less pure, or that solid. In the model all sites are alike, and each fragment and top has the best place that was found, so on this face every site can act as the step's edge, and the terraces have no paths of their own. As the precursor lands, a ligand already lets go of much of its hold on the metal, so its binding includes that, and its first barriers aren't those of the whole molecule. Whether a search finds such a form is partly chance, and can make similar precursors' binding differ by over 2 eV. The precursor's carbon has no sink in the model's main runs, so any that stays shuts the face, and limits the growth by assumption. A lack of deposition by the precursor alone, or a window's upper end, is therefore no sign that it's stable. In the other limit, if its carbon can also become graphite with no barrier, which may be too easy, the precursor alone first goes on depositing at 175 °C in rev-vdW-DF2. Only bare C atoms and chains become graphite, so any other fragments can jam the face, and delay that by over 100 K. At 375 °C in RPBE, where no growth is given, Ru starts to deposit within 200 more cycles, though perhaps not as the pure film. A functional was run so long at one temperature at most, so growth may start late at others too.", "rev-vdW-DF2": 498.0, "r²SCAN+rVV10": 548.0, "optB88-vdW": 473.0, "RPBE": 673.0}], "agreement": {"margin": 25.0, "all methods but RPBE": {"on_each_member's_sign": {"agree": 3, "disagree": 0}, "on_each_pair's_order": {"agree": 2, "disagree": 0, "too_close_to_tell": 1}}, "all methods": {"on_each_member's_sign": {"agree": 3, "disagree": 0}, "on_each_pair's_order": {"agree": 2, "disagree": 0, "too_close_to_tell": 1}}, "r²SCAN+rVV10 against rev-vdW-DF2": {"on_each_member's_sign": {"agree": 3, "disagree": 0}, "on_each_pair's_order": {"agree": 2, "disagree": 0, "too_close_to_tell": 1}, "mean_difference": 41.7, "mean_absolute_difference_as_percent_of_the_mean_size": 7.2, "mean_absolute_difference_in_changes_between_members_as_percent_of_their_mean_size": 16.7}, "optB88-vdW against rev-vdW-DF2": {"on_each_member's_sign": {"agree": 3, "disagree": 0}, "on_each_pair's_order": {"agree": 3, "disagree": 0}, "mean_difference": -25.0, "mean_absolute_difference_as_percent_of_the_mean_size": 4.3, "mean_absolute_difference_in_changes_between_members_as_percent_of_their_mean_size": 0.0}}}, {"quantity": "the lowest temperature at which one dose of the precursor by itself leaves a C atom a nm² in broken ligands, in K", "methods_and_checks": ["Our own mean-field simulations of thermal ALD on one face of the film, every 25 °C from 50 to 650 °C, with rate constants from plane-wave DFT: rev-vdW-DF2's structures and vibrations, and each functional's single points. Doses are 10 Pa of the precursor for 2 s and 100 Pa of each co-reactant for 10 s. optB88-vdW is close kin to rev-vdW-DF2, and RPBE has no dispersion, which can give a molecule a false barrier to landing. The model has only the film's own surface and buries free carbon only where a quantity says so, so it can miss the decomposition that ends a real window. It assumes that by-products never return, so that an uphill cycle can run, that a dose of Si or B limits itself, and that just one layer of a compound film can react in a cycle, and mixes freely. It also assumes that H and a co-reactant's own species don't crowd the precursor's, though in DFT's layers they do. Many windows rest on that, so a note gives rev-vdW-DF2's value with shared crowding where it differs. Each cycle has its own list of steps, whose choice can change a carbon-bearing precursor's growth hundreds of times, and decide whether there is any. A full layer can jam, since a step's products need their whole size in it, which can give a false lack of growth. Growth can be very sensitive to those sizes: making one residue 7% smaller cut one cycle's a hundredfold, and giving fragments that differ only in H their own sizes, in place of one, moved some onsets by over 200 K, in several functionals alike. Growth counts as the film's where it's near its composition, the precursor doesn't go on depositing with its residues, and no one foreign solid stays favoured, with over one atom a nm² of its foreign elements on the face, through all the doses (in unlimited growth, the precursor's) of the last cycle, or of most of the last ones where they swing. One usually is after some dose, so a real film may be impure. Growth doesn't count as self-limited where a longer dose of the precursor, or of a co-reactant with Al or Zn, was found to raise the deposit steeply, to several layers. All four functionals put every checked deposition from a halide, a carbonyl or RuO4 too far uphill, by about half of its enthalpy's mean size, so a lack of growth, or etching, may be false even where they agree. This model missed our pass mark against published processes (70% of each outcome right, and temperatures within 50 K, better than guessing their median and 75% in order). So did an earlier version, whose cases guided its changes. It ran at its own doses, on flat faces, and is fitted to no case, but wasn't built blind to any. Growth counted, self-limited or not, at any temperature that the paper tried, unless one foreign solid stayed favoured. The figures are rev-vdW-DF2's. Its new cases are too few for a pass. Of 6 processes that grew the metal, it grew it in 3, but all of those are just old cases with one more dose. In 6 that grew an oxide or a nitride, it grew no metal, but nothing else either. For 7 precursors, its temperatures of decomposition were a mean 219 K from the published ones (42% of the absolute temperature; +162 K with its sign), or 120 K (23%; +40 K) if their carbon can become graphite, against 85 K for guessing their median. Many of the published ones are only upper bounds, and one is disputed. On the old cases, which are no test of the changes, it grew the metal in 19 of the 24 that did (RPBE in 4, and rev-vdW-DF2 in 2 if every adsorbate crowds every other), and wrongly in 3 of the 11 that didn't. It was off by 78 K (16%; +58 K) in 18 lowest reported temperatures of growth, against 47 K for guessing, and by 267 K (50%; +255 K) in 8 of decomposition, or 126 K (24%; +37 K) with graphite, against 86 K. Temperatures outside 50 to 650 °C count as those ends, and without graphite 9 of the 15 precursors didn't decompose below 650 °C. Most of the processes that grew the metal burn the ligands of Ru, Rh or Ir, and none confirms the model's growth from a chloride, or of a silicide or an aluminide. The model also missed our pass mark on published processes for Co, Cu, Ni, Pt, W and four nitrides, with no silicide or aluminide among them. They were listed beforehand, but the model was then changed after runs on closely related cycles, and a few weren't calculated. In rev-vdW-DF2 it grew the metal in 13 of 15 that did (7 if every adsorbate crowds every other, and 4 in RPBE), though two of those were only a Cu precursor's own decomposition. The count stayed at 13 until more of nitrogen's steps were added, which made it 14, but that came after these results had been seen, so the gain is no test. It grew the metal in just 2 of 12 more that had been set aside as poorer tests. It grew a conducting nitride in 2 of 10 that did, and only from 450 °C. Of 28 that gave an oxide, another nitride or nothing, it wrongly grew the conductor in 11 (4 with that crowding), and nothing in 14. With O₂ or O₃ as the only co-reactant, all 12 processes of Co, Cu, Ni and W really gave oxides, but it gave the metal in 7. It was off by a mean 122 K (23% of the absolute temperature; +89 K with its sign) in 11 lowest reported temperatures of growth, most of all on the nitrides, against 79 K for guessing their median. In 11 temperatures of decomposition, many only bounds and none on Cu or Ni, it was off by 264 K (51%; +264 K), or 135 K (26%; +84 K) with graphite, against 66 K. Those figures count as 650 °C the 2 that didn't grow below that, and the 7 that didn't decompose (1 with graphite)."], "members": [{"member": "Ru(0001)", "note": "None up to 923 K in RPBE. Perhaps lower in rev-vdW-DF2, r²SCAN+rVV10 and optB88-vdW. The precursor's carbon has no sink in the model's main runs, so any that stays shuts the face, and limits the growth by assumption. A lack of deposition by the precursor alone, or a window's upper end, is therefore no sign that it's stable. In the other limit, if its carbon can also become graphite with no barrier, which may be too easy, the precursor alone first goes on depositing at 200 °C in rev-vdW-DF2. Only bare C atoms and chains become graphite, so any other fragments can jam the face, and delay that by over 100 K.", "rev-vdW-DF2": 323.0, "r²SCAN+rVV10": 323.0, "optB88-vdW": 323.0}, {"member": "Ru(10-11)", "note": "None up to 923 K in RPBE. Perhaps lower in rev-vdW-DF2, r²SCAN+rVV10 and optB88-vdW. The precursor's carbon has no sink in the model's main runs, so any that stays shuts the face, and limits the growth by assumption. A lack of deposition by the precursor alone, or a window's upper end, is therefore no sign that it's stable. In the other limit, if its carbon can also become graphite with no barrier, which may be too easy, the precursor alone first goes on depositing at 125 °C in rev-vdW-DF2. Only bare C atoms and chains become graphite, so any other fragments can jam the face, and delay that by over 100 K.", "rev-vdW-DF2": 323.0, "r²SCAN+rVV10": 323.0, "optB88-vdW": 323.0}, {"member": "Ru(10-15)", "note": "Perhaps lower in rev-vdW-DF2, r²SCAN+rVV10, optB88-vdW and RPBE. In the model all sites are alike, and each fragment and top has the best place that was found, so on this face every site can act as the step's edge, and the terraces have no paths of their own. As the precursor lands, a ligand already lets go of much of its hold on the metal, so its binding includes that, and its first barriers aren't those of the whole molecule. Whether a search finds such a form is partly chance, and can make similar precursors' binding differ by over 2 eV. The precursor's carbon has no sink in the model's main runs, so any that stays shuts the face, and limits the growth by assumption. A lack of deposition by the precursor alone, or a window's upper end, is therefore no sign that it's stable. In the other limit, if its carbon can also become graphite with no barrier, which may be too easy, the precursor alone first goes on depositing at 175 °C in rev-vdW-DF2. Only bare C atoms and chains become graphite, so any other fragments can jam the face, and delay that by over 100 K.", "rev-vdW-DF2": 323.0, "r²SCAN+rVV10": 323.0, "optB88-vdW": 323.0, "RPBE": 323.0}], "agreement": {"margin": 25.0, "all methods but RPBE": {"on_each_member's_sign": {"agree": 3, "disagree": 0}, "on_each_pair's_order": {"agree": 0, "disagree": 0, "too_close_to_tell": 3}}, "all methods": {"on_each_member's_sign": {"agree": 3, "disagree": 0}, "on_each_pair's_order": {"agree": 0, "disagree": 0, "too_close_to_tell": 3}}, "r²SCAN+rVV10 against rev-vdW-DF2": {"on_each_member's_sign": {"agree": 3, "disagree": 0}, "on_each_pair's_order": {"agree": 0, "disagree": 0, "too_close_to_tell": 3}, "mean_difference": 0.0, "mean_absolute_difference_as_percent_of_the_mean_size": 0.0, "mean_absolute_difference_in_changes_between_members_as_percent_of_their_mean_size": null}, "optB88-vdW against rev-vdW-DF2": {"on_each_member's_sign": {"agree": 3, "disagree": 0}, "on_each_pair's_order": {"agree": 0, "disagree": 0, "too_close_to_tell": 3}, "mean_difference": 0.0, "mean_absolute_difference_as_percent_of_the_mean_size": 0.0, "mean_absolute_difference_in_changes_between_members_as_percent_of_their_mean_size": null}}}, {"quantity": "the lowest temperature at which the precursor by itself goes on depositing if its carbon can also become graphite with no barrier, in K", "methods_and_checks": ["Our own mean-field simulations of thermal ALD on one face of the film, every 25 °C from 50 to 650 °C, with rate constants from plane-wave DFT: rev-vdW-DF2's structures and vibrations, and each functional's single points. Doses are 10 Pa of the precursor for 2 s and 100 Pa of each co-reactant for 10 s. optB88-vdW is close kin to rev-vdW-DF2, and RPBE has no dispersion, which can give a molecule a false barrier to landing. The model has only the film's own surface and buries free carbon only where a quantity says so, so it can miss the decomposition that ends a real window. It assumes that by-products never return, so that an uphill cycle can run, that a dose of Si or B limits itself, and that just one layer of a compound film can react in a cycle, and mixes freely. It also assumes that H and a co-reactant's own species don't crowd the precursor's, though in DFT's layers they do. Many windows rest on that, so a note gives rev-vdW-DF2's value with shared crowding where it differs. Each cycle has its own list of steps, whose choice can change a carbon-bearing precursor's growth hundreds of times, and decide whether there is any. A full layer can jam, since a step's products need their whole size in it, which can give a false lack of growth. Growth can be very sensitive to those sizes: making one residue 7% smaller cut one cycle's a hundredfold, and giving fragments that differ only in H their own sizes, in place of one, moved some onsets by over 200 K, in several functionals alike. Growth counts as the film's where it's near its composition, the precursor doesn't go on depositing with its residues, and no one foreign solid stays favoured, with over one atom a nm² of its foreign elements on the face, through all the doses (in unlimited growth, the precursor's) of the last cycle, or of most of the last ones where they swing. One usually is after some dose, so a real film may be impure. Growth doesn't count as self-limited where a longer dose of the precursor, or of a co-reactant with Al or Zn, was found to raise the deposit steeply, to several layers. All four functionals put every checked deposition from a halide, a carbonyl or RuO4 too far uphill, by about half of its enthalpy's mean size, so a lack of growth, or etching, may be false even where they agree. This model missed our pass mark against published processes (70% of each outcome right, and temperatures within 50 K, better than guessing their median and 75% in order). So did an earlier version, whose cases guided its changes. It ran at its own doses, on flat faces, and is fitted to no case, but wasn't built blind to any. Growth counted, self-limited or not, at any temperature that the paper tried, unless one foreign solid stayed favoured. The figures are rev-vdW-DF2's. Its new cases are too few for a pass. Of 6 processes that grew the metal, it grew it in 3, but all of those are just old cases with one more dose. In 6 that grew an oxide or a nitride, it grew no metal, but nothing else either. For 7 precursors, its temperatures of decomposition were a mean 219 K from the published ones (42% of the absolute temperature; +162 K with its sign), or 120 K (23%; +40 K) if their carbon can become graphite, against 85 K for guessing their median. Many of the published ones are only upper bounds, and one is disputed. On the old cases, which are no test of the changes, it grew the metal in 19 of the 24 that did (RPBE in 4, and rev-vdW-DF2 in 2 if every adsorbate crowds every other), and wrongly in 3 of the 11 that didn't. It was off by 78 K (16%; +58 K) in 18 lowest reported temperatures of growth, against 47 K for guessing, and by 267 K (50%; +255 K) in 8 of decomposition, or 126 K (24%; +37 K) with graphite, against 86 K. Temperatures outside 50 to 650 °C count as those ends, and without graphite 9 of the 15 precursors didn't decompose below 650 °C. Most of the processes that grew the metal burn the ligands of Ru, Rh or Ir, and none confirms the model's growth from a chloride, or of a silicide or an aluminide. The model also missed our pass mark on published processes for Co, Cu, Ni, Pt, W and four nitrides, with no silicide or aluminide among them. They were listed beforehand, but the model was then changed after runs on closely related cycles, and a few weren't calculated. In rev-vdW-DF2 it grew the metal in 13 of 15 that did (7 if every adsorbate crowds every other, and 4 in RPBE), though two of those were only a Cu precursor's own decomposition. The count stayed at 13 until more of nitrogen's steps were added, which made it 14, but that came after these results had been seen, so the gain is no test. It grew the metal in just 2 of 12 more that had been set aside as poorer tests. It grew a conducting nitride in 2 of 10 that did, and only from 450 °C. Of 28 that gave an oxide, another nitride or nothing, it wrongly grew the conductor in 11 (4 with that crowding), and nothing in 14. With O₂ or O₃ as the only co-reactant, all 12 processes of Co, Cu, Ni and W really gave oxides, but it gave the metal in 7. It was off by a mean 122 K (23% of the absolute temperature; +89 K with its sign) in 11 lowest reported temperatures of growth, most of all on the nitrides, against 79 K for guessing their median. In 11 temperatures of decomposition, many only bounds and none on Cu or Ni, it was off by 264 K (51%; +264 K), or 135 K (26%; +84 K) with graphite, against 66 K. Those figures count as 650 °C the 2 that didn't grow below that, and the 7 that didn't decompose (1 with graphite)."], "members": [{"member": "Ru(0001)", "note": "No temperature can be given in RPBE. The precursor's carbon has no sink in the model's main runs, so any that stays shuts the face, and limits the growth by assumption. A lack of deposition by the precursor alone, or a window's upper end, is therefore no sign that it's stable. In the other limit, if its carbon can also become graphite with no barrier, which may be too easy, the precursor alone first goes on depositing at 200 °C in rev-vdW-DF2. Only bare C atoms and chains become graphite, so any other fragments can jam the face, and delay that by over 100 K.", "rev-vdW-DF2": 473.0, "r²SCAN+rVV10": 498.0, "optB88-vdW": 473.0}, {"member": "Ru(10-11)", "note": "No temperature can be given in RPBE. With shared crowding, 448 K. The precursor's carbon has no sink in the model's main runs, so any that stays shuts the face, and limits the growth by assumption. A lack of deposition by the precursor alone, or a window's upper end, is therefore no sign that it's stable. In the other limit, if its carbon can also become graphite with no barrier, which may be too easy, the precursor alone first goes on depositing at 125 °C in rev-vdW-DF2. Only bare C atoms and chains become graphite, so any other fragments can jam the face, and delay that by over 100 K.", "rev-vdW-DF2": 398.0, "r²SCAN+rVV10": 423.0, "optB88-vdW": 423.0}, {"member": "Ru(10-15)", "note": "In the model all sites are alike, and each fragment and top has the best place that was found, so on this face every site can act as the step's edge, and the terraces have no paths of their own. As the precursor lands, a ligand already lets go of much of its hold on the metal, so its binding includes that, and its first barriers aren't those of the whole molecule. Whether a search finds such a form is partly chance, and can make similar precursors' binding differ by over 2 eV. The precursor's carbon has no sink in the model's main runs, so any that stays shuts the face, and limits the growth by assumption. A lack of deposition by the precursor alone, or a window's upper end, is therefore no sign that it's stable. In the other limit, if its carbon can also become graphite with no barrier, which may be too easy, the precursor alone first goes on depositing at 175 °C in rev-vdW-DF2. Only bare C atoms and chains become graphite, so any other fragments can jam the face, and delay that by over 100 K.", "rev-vdW-DF2": 448.0, "r²SCAN+rVV10": 498.0, "optB88-vdW": 473.0, "RPBE": 473.0}], "agreement": {"margin": 25.0, "all methods but RPBE": {"on_each_member's_sign": {"agree": 3, "disagree": 0}, "on_each_pair's_order": {"agree": 2, "disagree": 0, "too_close_to_tell": 1}}, "all methods": {"on_each_member's_sign": {"agree": 3, "disagree": 0}, "on_each_pair's_order": {"agree": 2, "disagree": 0, "too_close_to_tell": 1}}, "r²SCAN+rVV10 against rev-vdW-DF2": {"on_each_member's_sign": {"agree": 3, "disagree": 0}, "on_each_pair's_order": {"agree": 2, "disagree": 0, "too_close_to_tell": 1}, "mean_difference": 33.3, "mean_absolute_difference_as_percent_of_the_mean_size": 7.6, "mean_absolute_difference_in_changes_between_members_as_percent_of_their_mean_size": 33.3}, "optB88-vdW against rev-vdW-DF2": {"on_each_member's_sign": {"agree": 3, "disagree": 0}, "on_each_pair's_order": {"agree": 2, "disagree": 0, "too_close_to_tell": 1}, "mean_difference": 16.7, "mean_absolute_difference_as_percent_of_the_mean_size": 3.8, "mean_absolute_difference_in_changes_between_members_as_percent_of_their_mean_size": 33.3}}}, {"quantity": "the width of the film's window of self-limited growth up to 400 °C, in K (25 for each temperature in it)", "methods_and_checks": ["Our own mean-field simulations of thermal ALD on one face of the film, every 25 °C from 50 to 650 °C, with rate constants from plane-wave DFT: rev-vdW-DF2's structures and vibrations, and each functional's single points. Doses are 10 Pa of the precursor for 2 s and 100 Pa of each co-reactant for 10 s. optB88-vdW is close kin to rev-vdW-DF2, and RPBE has no dispersion, which can give a molecule a false barrier to landing. The model has only the film's own surface and buries free carbon only where a quantity says so, so it can miss the decomposition that ends a real window. It assumes that by-products never return, so that an uphill cycle can run, that a dose of Si or B limits itself, and that just one layer of a compound film can react in a cycle, and mixes freely. It also assumes that H and a co-reactant's own species don't crowd the precursor's, though in DFT's layers they do. Many windows rest on that, so a note gives rev-vdW-DF2's value with shared crowding where it differs. Each cycle has its own list of steps, whose choice can change a carbon-bearing precursor's growth hundreds of times, and decide whether there is any. A full layer can jam, since a step's products need their whole size in it, which can give a false lack of growth. Growth can be very sensitive to those sizes: making one residue 7% smaller cut one cycle's a hundredfold, and giving fragments that differ only in H their own sizes, in place of one, moved some onsets by over 200 K, in several functionals alike. Growth counts as the film's where it's near its composition, the precursor doesn't go on depositing with its residues, and no one foreign solid stays favoured, with over one atom a nm² of its foreign elements on the face, through all the doses (in unlimited growth, the precursor's) of the last cycle, or of most of the last ones where they swing. One usually is after some dose, so a real film may be impure. Growth doesn't count as self-limited where a longer dose of the precursor, or of a co-reactant with Al or Zn, was found to raise the deposit steeply, to several layers. All four functionals put every checked deposition from a halide, a carbonyl or RuO4 too far uphill, by about half of its enthalpy's mean size, so a lack of growth, or etching, may be false even where they agree. This model missed our pass mark against published processes (70% of each outcome right, and temperatures within 50 K, better than guessing their median and 75% in order). So did an earlier version, whose cases guided its changes. It ran at its own doses, on flat faces, and is fitted to no case, but wasn't built blind to any. Growth counted, self-limited or not, at any temperature that the paper tried, unless one foreign solid stayed favoured. The figures are rev-vdW-DF2's. Its new cases are too few for a pass. Of 6 processes that grew the metal, it grew it in 3, but all of those are just old cases with one more dose. In 6 that grew an oxide or a nitride, it grew no metal, but nothing else either. For 7 precursors, its temperatures of decomposition were a mean 219 K from the published ones (42% of the absolute temperature; +162 K with its sign), or 120 K (23%; +40 K) if their carbon can become graphite, against 85 K for guessing their median. Many of the published ones are only upper bounds, and one is disputed. On the old cases, which are no test of the changes, it grew the metal in 19 of the 24 that did (RPBE in 4, and rev-vdW-DF2 in 2 if every adsorbate crowds every other), and wrongly in 3 of the 11 that didn't. It was off by 78 K (16%; +58 K) in 18 lowest reported temperatures of growth, against 47 K for guessing, and by 267 K (50%; +255 K) in 8 of decomposition, or 126 K (24%; +37 K) with graphite, against 86 K. Temperatures outside 50 to 650 °C count as those ends, and without graphite 9 of the 15 precursors didn't decompose below 650 °C. Most of the processes that grew the metal burn the ligands of Ru, Rh or Ir, and none confirms the model's growth from a chloride, or of a silicide or an aluminide. The model also missed our pass mark on published processes for Co, Cu, Ni, Pt, W and four nitrides, with no silicide or aluminide among them. They were listed beforehand, but the model was then changed after runs on closely related cycles, and a few weren't calculated. In rev-vdW-DF2 it grew the metal in 13 of 15 that did (7 if every adsorbate crowds every other, and 4 in RPBE), though two of those were only a Cu precursor's own decomposition. The count stayed at 13 until more of nitrogen's steps were added, which made it 14, but that came after these results had been seen, so the gain is no test. It grew the metal in just 2 of 12 more that had been set aside as poorer tests. It grew a conducting nitride in 2 of 10 that did, and only from 450 °C. Of 28 that gave an oxide, another nitride or nothing, it wrongly grew the conductor in 11 (4 with that crowding), and nothing in 14. With O₂ or O₃ as the only co-reactant, all 12 processes of Co, Cu, Ni and W really gave oxides, but it gave the metal in 7. It was off by a mean 122 K (23% of the absolute temperature; +89 K with its sign) in 11 lowest reported temperatures of growth, most of all on the nitrides, against 79 K for guessing their median. In 11 temperatures of decomposition, many only bounds and none on Cu or Ni, it was off by 264 K (51%; +264 K), or 135 K (26%; +84 K) with graphite, against 66 K. Those figures count as 650 °C the 2 that didn't grow below that, and the 7 that didn't decompose (1 with graphite)."], "members": [{"member": "Ru(0001)", "note": "With shared crowding, 0 K. The precursor's own deposition leaves 0 K of rev-vdW-DF2's window if its carbon can also become graphite with no barrier. At 400 °C rev-vdW-DF2 favours solid C after Ru(dmpd)2, by 1.02 eV an atom. The model keeps such atoms on top, for another dose to remove, so a real film may be less pure, or that solid. The precursor's carbon has no sink in the model's main runs, so any that stays shuts the face, and limits the growth by assumption. A lack of deposition by the precursor alone, or a window's upper end, is therefore no sign that it's stable. In the other limit, if its carbon can also become graphite with no barrier, which may be too easy, the precursor alone first goes on depositing at 200 °C in rev-vdW-DF2. Only bare C atoms and chains become graphite, so any other fragments can jam the face, and delay that by over 100 K.", "rev-vdW-DF2": 50.0, "r²SCAN+rVV10": 25.0, "optB88-vdW": 75.0, "RPBE": 0.0}, {"member": "Ru(10-11)", "note": "With shared crowding, 0 K. The precursor's own deposition leaves 0 K of rev-vdW-DF2's window if its carbon can also become graphite with no barrier. At 375 °C rev-vdW-DF2 favours solid C after Ru(dmpd)2, by 0.66 eV an atom. The model keeps such atoms on top, for another dose to remove, so a real film may be less pure, or that solid. The precursor's carbon has no sink in the model's main runs, so any that stays shuts the face, and limits the growth by assumption. A lack of deposition by the precursor alone, or a window's upper end, is therefore no sign that it's stable. In the other limit, if its carbon can also become graphite with no barrier, which may be too easy, the precursor alone first goes on depositing at 125 °C in rev-vdW-DF2. Only bare C atoms and chains become graphite, so any other fragments can jam the face, and delay that by over 100 K.", "rev-vdW-DF2": 100.0, "r²SCAN+rVV10": 50.0, "optB88-vdW": 125.0, "RPBE": 0.0}, {"member": "Ru(10-15)", "note": "With shared crowding, 50 K. The precursor's own deposition leaves 0 K of rev-vdW-DF2's window if its carbon can also become graphite with no barrier. At 325 °C rev-vdW-DF2 favours solid C after Ru(dmpd)2, by 0.57 eV an atom. The model keeps such atoms on top, for another dose to remove, so a real film may be less pure, or that solid. In the model all sites are alike, and each fragment and top has the best place that was found, so on this face every site can act as the step's edge, and the terraces have no paths of their own. As the precursor lands, a ligand already lets go of much of its hold on the metal, so its binding includes that, and its first barriers aren't those of the whole molecule. Whether a search finds such a form is partly chance, and can make similar precursors' binding differ by over 2 eV. The precursor's carbon has no sink in the model's main runs, so any that stays shuts the face, and limits the growth by assumption. A lack of deposition by the precursor alone, or a window's upper end, is therefore no sign that it's stable. In the other limit, if its carbon can also become graphite with no barrier, which may be too easy, the precursor alone first goes on depositing at 175 °C in rev-vdW-DF2. Only bare C atoms and chains become graphite, so any other fragments can jam the face, and delay that by over 100 K. At 375 °C in RPBE, where no growth is given, Ru starts to deposit within 200 more cycles, though perhaps not as the pure film. A functional was run so long at one temperature at most, so growth may start late at others too.", "rev-vdW-DF2": 200.0, "r²SCAN+rVV10": 150.0, "optB88-vdW": 225.0, "RPBE": 25.0}], "agreement": {"margin": 25.0, "all methods but RPBE": {"on_each_member's_sign": {"agree": 2, "disagree": 0, "too_close_to_tell": 1}, "on_each_pair's_order": {"agree": 2, "disagree": 0, "too_close_to_tell": 1}}, "all methods": {"on_each_member's_sign": {"agree": 0, "disagree": 0, "too_close_to_tell": 3}, "on_each_pair's_order": {"agree": 0, "disagree": 0, "too_close_to_tell": 3}}, "r²SCAN+rVV10 against rev-vdW-DF2": {"on_each_member's_sign": {"agree": 2, "disagree": 0, "too_close_to_tell": 1}, "on_each_pair's_order": {"agree": 2, "disagree": 0, "too_close_to_tell": 1}, "mean_difference": -41.7, "mean_absolute_difference_as_percent_of_the_mean_size": 35.7, "mean_absolute_difference_in_changes_between_members_as_percent_of_their_mean_size": 16.7}, "optB88-vdW against rev-vdW-DF2": {"on_each_member's_sign": {"agree": 3, "disagree": 0}, "on_each_pair's_order": {"agree": 3, "disagree": 0}, "mean_difference": 25.0, "mean_absolute_difference_as_percent_of_the_mean_size": 21.4, "mean_absolute_difference_in_changes_between_members_as_percent_of_their_mean_size": 0.0}, "RPBE against rev-vdW-DF2": {"on_each_member's_sign": {"agree": 0, "disagree": 0, "too_close_to_tell": 3}, "on_each_pair's_order": {"agree": 0, "disagree": 0, "too_close_to_tell": 3}, "mean_difference": -108.0, "mean_absolute_difference_as_percent_of_the_mean_size": 92.9, "mean_absolute_difference_in_changes_between_members_as_percent_of_their_mean_size": 83.3}}}]}